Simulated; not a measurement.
{"material": "I4₁md NbP(001) on P3₁21 GeO₂(10-11)", "family": "metals on semiconductors and insulators", "design": {"substrate": "GeO2 P3_121", "film": "NbP", "fit": 1}, "method": "One abrupt interface between two stoichiometric slabs in vacuum, at 0 K, with the film strained to the substrate. Indices are on the axes of each space group's standard setting. Each crystal was relaxed beforehand in r²SCAN+rVV10 in VASP. The learned potential PET-MAD ranked its faces and endings, and with D3 chose the arrangement, and but for magnetic metals and some other magnets set the film's thinning and inner displacements and each slab's far face, which DFT holds as they are. r²SCAN+rVV10 in our DFT code (PAW, 480 eV, dipole correction) relaxed up to 6 Å on each side of the interface, and the same atoms of each slab alone, for up to three pairs of endings. The values are those of the pair with the highest work of separation less the cost of its two cuts, which is the potential's less what the bare slabs gain in DFT. That pair's bare substrate is then looked up in a table, made once beforehand, of the slabs that this library's calculations relaxed for the same cut of that face. The lowest in the same cell and on the same k-mesh is taken, unless one on another mesh, or in a smaller cell that tiles this one, is clearly lower. Any with more paired anions is passed over. The table's slab is run as it stands, in this cell and on this k-mesh, and here it's 0.78 J/m² lower than the search's own. So the work of separation, the substrate's bare levels and the dipole are that slab's. The bare film is the search's own, and may not be its lowest. The field that carries the joined cell's band edges to the interface is still fitted with the search's own slab. Band edges are those of the unstrained bulk crystals in HSE06, plus any spin–orbit shift, lined up by the atoms' potentials in each slab's middle, and followed to the interface along any field there. The spin–orbit shifts of GeO₂ are from r²SCAN in VASP.", "check_against_measurements": {"summary": "The barriers were compared with published measurements on 249 pairs, whatever face was measured and with a pair's two barriers related by its measured gap, and were 0.45 eV off for electrons and 0.53 for holes (root mean square), with the largest misses on wide gaps. Their differences between two substrates under one metal beat predicting none, though for electrons only narrowly without the gaps of over 5 eV, but those between two metals on one substrate didn't: they were 0.44 eV off against 0.38, though 70% of those measured at 0.2 eV or more had the right sign. The works were compared with those of 62 pairs, mostly from liquid drops on ceramics or glass and then raised by 28% (the median by which the solid metals' calculated surface energies exceed their liquids' measured surface tensions), and were 0.76 J/m² too high on average, most of all on nitrides, SiC and diamond, and their differences were worse than predicting none (1.04 against 0.54 J/m²). The dipole is unchecked. Where two metals' barriers were calculated to differ by 0.65 eV or more, the measured difference was typically a third of that, so a ranking of metals is the calculation's, and may not hold in real contacts. The 25 electron barriers that were calculated at 0.6 eV or less, with 1.5 eV or more for holes, were 0.5 eV too low on average. About a fifth of the library was added after this comparison: most of its magnets, ordered alloys and semimetals, every crystal of over 24 atoms, and those with Pr, Nd or a noble gas. Eleven electron barriers with those metals, seven of them Cr's, were then 0.77 eV off, or 0.43 without Cr on BN, which was 2.2 eV too low. Three more were stopped unfinished.", "properties": {"electron barrier": {"bar": "missed, with an error in a change of substrate of 0.63 eV, against a bar of 0.40 and 1.31 for predicting no change", "least_change_taken_as_resolved": "0.65 eV"}, "hole barrier": {"bar": "missed, with an error in a change of substrate of 0.80 eV, against a bar of 0.40 and 1.71 for predicting no change", "least_change_taken_as_resolved": "0.8 eV"}}, "failed": {"a barrier's change between two metals on one substrate": "an error of 0.44 eV, against a bar of 0.40 and 0.38 for predicting no change", "work of separation": "an error in a change of 1.04 J/m², against a bar of 0.45 and 0.54 for predicting no change"}}, "known_limit": "Against measurements of liquid metals on crystals with a gap, this method's works of separation did worse than predicting no change. They are those of ideal, clean faces, and can be many times the measured ones, above all on diamond, SiC and nitrides.", "warnings": ["Nothing tests how far the two crystals would react in time, or whether this interface could be grown. Other faces, endings or oxygen contents can give very different values."], "caution": "Some of these results are doubtful; see the notes after them.", "substrate": {"formula": "GeO2", "space_group": "P3_121", "lattice_lengths_A": [4.927, 4.927, 5.651], "face": "(10-11)", "cells_in_the_ending": 1, "outer_planes_before_relaxing": "O, GeO at 0.9 Å, GeO₂ at 1.3 Å, GeO at 1.8 Å", "on_the_relaxed_bare_face": "each element's outermost atom lies at a depth of 0.0 Å for O and 1.1 Å for Ge", "hse06_gap_eV": 5.43, "r2scan_rvv10_gap_without_spin_orbit_coupling_eV": 4.14, "spin_orbit_coupling_included": true, "bare_ionisation_energy_eV": 9.53, "bare_electron_affinity_eV": 4.1}, "film": {"formula": "NbP", "space_group": "I4_1md", "lattice_lengths_A": [3.334, 3.334, 11.399], "face": "(001)", "cells_in_the_ending": 1, "outer_planes_before_relaxing": "Nb, P at 0.9 Å, Nb at 2.8 Å", "on_the_relaxed_bare_face": null, "note": "The lattice lengths are the unstrained crystal's, and the bare levels the strained film's.", "bare_work_function_eV": null}, "fit": "3 cells of NbP(001) on 1 of GeO₂(10-11), with [1-10] along [1-210], in 34.9 Å² and 84 atoms; the film is strained by +4.5% and +0.1% in the plane and −1.9% along its normal", "values": {"electron_barrier_eV": 0.4, "hole_barrier_eV": 5.03, "work_of_separation_J_per_m2": null, "shortest_distance_across_A": 2.18, "interface_dipole_eV": null}, "standard_errors": {"electron_barrier_eV": 0.2, "hole_barrier_eV": 0.2, "interface_dipole_eV": null}, "definitions": {"electron_barrier_eV": "The substrate's conduction edge less the Fermi level.", "hole_barrier_eV": "The Fermi level less the substrate's valence edge.", "work_of_separation_J_per_m2": "The energy to part the interface into two relaxed slabs, with the film still strained.", "shortest_distance_across_A": "The shortest distance between an atom of the substrate and one of the film.", "interface_dipole_eV": "How far joining raises the film's levels against the substrate's, from where a common vacuum level puts them.", "standard_errors": "Rough allowances for tied endings, a field in a slab, charge in r²SCAN's bands or a semimetal's gap on the k-mesh. They aren't statistical, and leave out the method's own error."}, "search": ["GeO₂ ends, before relaxing and in one cell of its face, in O, GeO at 0.9 Å, GeO₂ at 1.3 Å, GeO at 1.8 Å", "NbP ends, before relaxing and in one cell of its face, in Nb, P at 0.9 Å, Nb at 2.8 Å"], "other_endings": [], "bonding": "shortest distance across 2.18 Å (Nb–O, the film's atom first); contacts within 1.17 times their covalent radii and 0.7 Å of both atoms' shortest: Nb–O 11.5 per nm² at 2.18–2.34 Å, Nb–Ge 2.9 per nm² at 2.68 Å", "structure": {"cell_A": [[4.927, 0.0, 0.0], [-2.464, 7.081, 0.0], [0.0, 0.0, 46.08]], "symbols": "O O Ge O Ge O Ge O O O O Ge O Ge O Ge O O O O Ge O Ge O Ge O O O O Ge O Ge O Ge O O O O Ge O Ge O Ge O O O O Ge O Ge O Ge O O P Nb P Nb P Nb P Nb P Nb P Nb P Nb P Nb P Nb P Nb P Nb P Nb P Nb P Nb P Nb", "substrate_atoms": 54, "positions_from_the_learned_potential_A": [[1.52, 1.93, 6.52], [-0.45, 4.03, 7.23], [1.49, 7.06, 8.62], [2.32, 5.78, 7.81], [0.6, 2.66, 7.67], [-0.18, 6.81, 8.36], [-1.0, 5.26, 8.26], [-0.54, 1.62, 8.67], [1.4, 3.35, 9.15], [-1.03, 4.8, 9.97], [1.8, 6.72, 10.57], [1.16, 2.75, 10.75], [2.0, 1.22, 11.05], [2.81, 5.28, 11.21], [-0.42, 2.46, 11.43], [3.62, 1.0, 11.63], [1.73, 4.05, 11.78], [-1.17, 5.78, 12.57], [3.76, 0.46, 13.28], [1.73, 2.19, 14.06], [-1.36, 5.3, 14.24], [-0.56, 3.77, 14.53], [2.73, 0.87, 14.62], [1.91, 5.05, 14.72], [1.1, 3.52, 15.01], [-0.74, 6.62, 15.18], [3.76, 1.27, 15.97], [1.3, 3.04, 16.68], [-0.74, 4.77, 17.47], [3.56, 0.79, 17.64], [1.91, 6.34, 17.93], [0.26, 3.44, 18.03], [1.91, 0.54, 18.12], [-1.36, 6.09, 18.41], [4.19, 2.12, 18.59], [1.3, 3.85, 19.38], [-1.17, 5.61, 20.09], [4.12, 0.19, 20.77], [1.08, 3.33, 21.02], [1.86, 1.79, 21.32], [2.66, 5.98, 21.38], [-0.58, 3.06, 21.49], [3.54, 1.53, 21.69], [1.73, 4.63, 21.99], [-1.45, 6.52, 22.85], [3.71, 0.97, 23.36], [1.69, 2.77, 24.22], [-1.39, 5.8, 24.43], [-0.31, 4.47, 24.27], [2.7, 1.45, 24.67], [2.17, 5.32, 25.45], [0.87, 3.82, 25.42], [1.79, 0.06, 25.4], [3.62, 1.68, 26.13], [-0.14, 5.21, 39.56], [2.32, 5.21, 38.72], [-1.37, 4.03, 36.8], [1.09, 4.03, 35.86], [2.32, 5.21, 33.99], [-0.15, 5.21, 33.08], [-1.39, 6.38, 31.21], [1.07, 6.38, 30.28], [-0.19, 5.24, 28.35], [2.27, 5.19, 27.64], [2.32, 2.85, 39.56], [-0.14, 2.85, 38.72], [1.09, 1.67, 36.8], [3.55, 1.67, 35.86], [-0.15, 2.85, 33.99], [2.31, 2.85, 33.08], [1.09, 4.03, 31.2], [-1.37, 4.04, 30.29], [2.26, 2.87, 28.47], [-0.2, 2.82, 27.63], [-0.14, 0.48, 39.56], [2.32, 0.49, 38.72], [1.09, 6.39, 36.8], [-1.38, 6.39, 35.86], [2.32, 0.49, 33.99], [-0.15, 0.49, 33.08], [3.54, 1.67, 31.2], [1.08, 1.66, 30.31], [-0.09, 0.44, 28.43], [2.41, 0.55, 27.57]], "relaxed_positions_A": [[1.52, 1.93, 6.52], [-0.45, 4.03, 7.23], [1.49, 7.06, 8.62], [2.32, 5.78, 7.81], [0.6, 2.66, 7.67], [-0.18, 6.81, 8.36], [-1.0, 5.26, 8.26], [-0.54, 1.62, 8.67], [1.4, 3.35, 9.15], [-1.03, 4.8, 9.97], [1.8, 6.72, 10.57], [1.16, 2.75, 10.75], [2.0, 1.22, 11.05], [2.81, 5.28, 11.21], [-0.42, 2.46, 11.43], [3.62, 1.0, 11.63], [1.73, 4.05, 11.78], [-1.17, 5.78, 12.57], [3.76, 0.46, 13.28], [1.73, 2.19, 14.06], [-1.36, 5.3, 14.24], [-0.56, 3.77, 14.53], [2.73, 0.87, 14.62], [1.91, 5.05, 14.72], [1.1, 3.52, 15.01], [-0.74, 6.62, 15.18], [3.76, 1.27, 15.97], [1.3, 3.04, 16.68], [-0.74, 4.77, 17.47], [3.56, 0.79, 17.64], [1.91, 6.34, 17.93], [0.26, 3.44, 18.03], [1.91, 0.54, 18.12], [-1.36, 6.09, 18.41], [4.19, 2.12, 18.59], [1.3, 3.85, 19.38], [-1.17, 5.61, 20.09], [4.13, 0.2, 20.75], [1.07, 3.33, 21.04], [1.87, 1.79, 21.26], [2.67, 5.99, 21.39], [-0.59, 3.05, 21.46], [3.53, 1.52, 21.7], [1.72, 4.64, 21.97], [-1.42, 6.52, 22.83], [3.69, 0.95, 23.35], [1.7, 2.76, 24.17], [-1.36, 5.78, 24.42], [-0.3, 4.44, 24.22], [2.7, 1.44, 24.68], [2.17, 5.32, 25.4], [0.9, 3.82, 25.39], [1.81, 0.03, 25.39], [3.62, 1.67, 26.13], [-0.14, 5.22, 39.64], [2.33, 5.22, 38.8], [-1.37, 4.04, 36.87], [1.09, 4.04, 35.94], [2.32, 5.22, 34.07], [-0.14, 5.22, 33.16], [-1.37, 6.39, 31.29], [1.09, 6.4, 30.34], [-0.18, 5.23, 28.43], [2.27, 5.19, 27.64], [2.33, 2.86, 39.64], [-0.13, 2.86, 38.8], [1.1, 1.68, 36.87], [3.56, 1.68, 35.94], [-0.14, 2.86, 34.07], [2.32, 2.86, 33.16], [1.09, 4.04, 31.28], [-1.37, 4.05, 30.34], [2.25, 2.88, 28.51], [-0.19, 2.82, 27.62], [-0.14, 0.5, 39.64], [2.33, 0.5, 38.8], [1.1, 6.4, 36.87], [-1.37, 6.4, 35.94], [2.32, 0.5, 34.07], [-0.14, 0.5, 33.16], [3.55, 1.68, 31.28], [1.09, 1.67, 30.36], [-0.06, 0.45, 28.48], [2.43, 0.56, 27.58]], "largest_force_eV_per_A": 0.033}, "notes_on_the_results": {"warnings": ["Alone, the slab of GeO₂ has states deep in its gap, as a face that isn't fully reconstructed does. Its bare levels, the dipole and the work may therefore be far from a real surface's, and so may the line-up where the crystals hardly bond.", "The Fermi level has reached r²SCAN's own conduction band, whose carriers hold it back, so the barriers are less sure. The edges are read just behind the relaxed atoms.", "Alone, the slab of GeO₂ has rearranged, moving an atom of O by 2.0 Å. Its bare levels are that slab's, and the work is measured against it.", "The method joins the film to the table's slab again only where under 0.5 J/m² of work is left, so this joined cell is the search's own, and may not be the lowest. A lower one would have a higher work, and could have another line-up and dipole.", "The comparison with measurements had each search's own bare slabs and joined cell, so it doesn't test a work that is found this way."], "why_null": "Values of on_the_relaxed_bare_face, bare_work_function_eV, work_of_separation_J_per_m2 and interface_dipole_eV that aren't known to be sound are left out."}, "run_times": ["structure search with the learned potential PET-MAD and D3 (84 atoms): 281 s on 16 vCPUs (AMD EPYC).", "r²SCAN+rVV10 potentials and edges of a bulk crystal in our DFT code (9 atoms): 4 s on 16 vCPUs (AMD EPYC).", "HSE06 band edges of a bulk crystal in our DFT code (9 atoms): 9 s on 16 vCPUs (AMD EPYC).", "r²SCAN+rVV10 relaxation of a slab in our DFT code, 3 runs (30 to 84 atoms): 61 to 102 s each on 16 vCPUs (AMD EPYC).", "r²SCAN+rVV10 single point of a slab in our DFT code, 3 runs (30 to 84 atoms): 34 to 175 s each on 16 vCPUs (AMD EPYC).", "r²SCAN+rVV10 single point of the table's slab in our DFT code (54 atoms): 61 s on 16 vCPUs (Intel Xeon).", "HSE06 band edges of GeO₂, at listed points and over the zone, in our DFT code (9 atoms): 12 s on 16 vCPUs (Intel Xeon)."]}